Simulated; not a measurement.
{"formula": "PrCm5N6", "space_group": "C2/m", "property": "band gap", "method": {"name": "HSE06, without phonons or spin–orbit coupling", "program": "our DFT code"}, "notes": ["HSE06 exaggerates a metal's splitting of the spins, and can make a half-metal of one that really has no such gap, or no moments.", "The calculation keeps the crystal's symmetry, so it could miss a gap that needs orbitals or charges to order, or atoms to pair.", "The remaining notes are on the crystal's structure and ground state.", "Nearly all the compounds of Cm from which the hull is built are copies of like elements' compounds, so a missing competing phase is likelier than usual.", "Pr is calculated as trivalent, with its 4f electrons held in the core, so their moment and levels are left out. Its PAW file is pslibrary's, regenerated with an added f projector that was set by agreement with VASP.", "The ground state's values with spin–orbit coupling are our DFT code's without it, plus the changes that VASP finds in r²SCAN, since our DFT code can't add it with our PAW files that hold 4f electrons in the core.", "r²SCAN can choose the wrong magnetic order in a metal."], "caution": "Some of these results are doubtful; see the notes after them.", "structure": {"cell": {"a": 6.205, "b": 10.747, "c": 6.205, "beta": 109.47}, "sites": [["Pr", "2a", 0, 0, 0], ["Cm", "2d", 0, 0.5, 0.5], ["Cm", "4g", 0, 0.3335, 0], ["Cm", "4h", 0, 0.1674, 0.5], ["N", "4i", 0.2559, 0, 0.7477], ["N", "8j", 0.2456, 0.3302, 0.7466]], "relaxed_in": "r²SCAN", "starting_structure": "a guess, made by putting other elements into another crystal's structure, with its cell estimated from like compounds, by learned potentials and a fit to DFT's volumes"}, "values": {"band_gap_eV": 0.0, "gap_of_one_spin_eV": 1.96}, "ground_state": {"method": "r²SCAN", "program": "our DFT code", "energy_above_hull_meV_per_atom": 7, "band_gap_eV": 0.0, "band_gap_with_spin_orbit_eV": 0.0, "magnetic_order_without_4f_moments": "ferromagnetic"}, "notes_on_the_results": {"notes": ["The valence and conduction bands overlap, by at least 0.64 eV.", "It is a half-metal in HSE06: the minority spin has a gap of 1.96 eV, with the Fermi level about 1.5 eV above the gap's lower edge.", "In r²SCAN it isn't a half-metal."], "on_the_method": {"known_error": "In our tests HSE06 and r²SCAN disagreed on which magnets are half-metals, as on Co₂MnSi and Co₂FeSi, and we have no test of one spin's gap against measurement."}}, "run_times": {"this_property": ["Our DFT code, HSE06 single point with band energies, 2 runs (12 atoms, 100 k-points, spin-polarised): 9.8 min (bands at 5 k-points) and 9.8 min (bands at 6 k-points) on 16 vCPUs (Intel Xeon).", "Our DFT code, PBEsol+U single point, 3 runs (12 atoms, 18 k-points, spin-polarised): 10 to 17 s each on 4 vCPUs (Intel Xeon), summing to 43 s.", "Our DFT code, PBEsol+U search for the lowest filling of the orbitals (12 atoms, 18 k-points, spin-polarised, light settings): 16 s on 4 vCPUs (Intel Xeon).", "Together these used 5.3 vCPU-hours."]}}